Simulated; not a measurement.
{"property": "segregation of a dopant, solute or vacancy to a planar fault", "host": "ZnO", "host_structure": "wurtzite", "fault": "I1 stacking fault on (0 0 0 1)", "guest": "interstitial Na, at a charge of +1", "series": ["Interstitials at the I1 stacking fault on (0 0 0 1) in wurtzite ZnO"], "definition": "A segregation energy is that of the cell with the guest at a site, less that with it at the reference, 10.6 Å from the fault's middle. A negative one means that the fault binds the guest. The cell has a uniform background of opposite charge, and no free carriers. The record is for this charge alone, which needn't be the stable one. The fault is polar: in r²SCAN an electron's potential energy steps by −0.082 eV across it, as the height rises towards the cation face. So a positive guest lies 0.082 eV higher anywhere above the fault, until free carriers screen the step. Its energies are shifted to count from the crystal on the other side, with the repeated cell's own field taken out. Every method takes r²SCAN's step, so they agree more than they otherwise would.", "method": "r²SCAN, with plane waves and PAW, in a fixed periodic cell of 216 sites, in which the faults lie 23 Å apart and the guest 11.2 Å from its images. The learned potential PET-MAD, which knows no charge, relaxed 30 starts, in the empty spheres and bonds near the fault and far from it. r²SCAN relaxed every atom from 19 starts, among them the potential's lowest forms, shaken and without symmetry. The plane waves faded out smoothly about a cutoff of 540 eV, with Gaussian smearing of 0.01 eV, and energies are taken to zero width. The k-mesh was 2×2×1, shifted off Γ. The DFT code's search for lower electronic states ran on each final structure, and included magnetic ones. HSE06 and PBEsol repeated the main sites as single points on r²SCAN's structures, at 510 and 510 eV. The structures were scaled by 0.999 for PBEsol, which brings the pure host to that functional's own volume. There is no spin–orbit coupling, and no vibration or temperature. Neighbours are listed out to 2.40 Å, or to 1.22 times the nearest one's distance if that is more.", "known_errors": "No segregation energy has been checked against a measurement. Wider or longer cells moved ten guests' energies by 0.003 eV (3%) on average, and at most by 0.019. A search with about three times the starts, and harder shakes, changed one of 32 cases drawn at random by over 0.01 eV: an interstitial H, by 0.08. None of those guests had a lone pair.", "segregation_energy_on_the_lowest_site_found_in_the_fault's_own_layers_eV": {"r2SCAN": 0.676, "HSE06": 0.683, "PBEsol": 0.633}, "agreement": "The methods agree on the sign. They span 0.05, or 8% of their mean size.", "lowest_site_near_the_fault": {"height_ang": -2.73, "segregation_energy_eV": {"r2SCAN": 0.003, "HSE06": -0.003, "PBEsol": 0.007}}, "sites": [{"height_ang": -0.2, "segregation_energy_eV": {"r2SCAN": 0.676, "HSE06": 0.683, "PBEsol": 0.633}, "r2SCAN": {"neighbours_ang": "1 O at 2.094, 2 O at 2.237, 1 Zn at 2.340, 1 Zn at 2.396, 2 O at 2.399, 2 Zn at 2.503", "bader_charge_e": 0.83, "gap_on_a_mesh_that_misses_the_band_edges_eV": 1.7}}, {"height_ang": -0.32, "segregation_energy_eV": {"r2SCAN": 0.735}, "r2SCAN": {"neighbours_ang": "6 O at 2.222, 1 Zn at 2.278, 3 Zn at 2.300", "bader_charge_e": 0.82, "gap_on_a_mesh_that_misses_the_band_edges_eV": 1.7}}, {"height_ang": 0.32, "segregation_energy_eV": {"r2SCAN": 0.796}, "r2SCAN": {"neighbours_ang": "4 O at 2.026", "bader_charge_e": 0.8, "gap_on_a_mesh_that_misses_the_band_edges_eV": 1.7}}, {"height_ang": 2.49, "segregation_energy_eV": {"r2SCAN": 0.089}, "r2SCAN": {"neighbours_ang": "3 O at 2.152, 3 O at 2.325, 3 Zn at 2.354", "bader_charge_e": 0.82, "gap_on_a_mesh_that_misses_the_band_edges_eV": 1.69}}, {"height_ang": -2.73, "segregation_energy_eV": {"r2SCAN": 0.003, "HSE06": -0.003, "PBEsol": 0.007}, "r2SCAN": {"neighbours_ang": "3 O at 2.151, 3 O at 2.323, 3 Zn at 2.356", "bader_charge_e": 0.82, "gap_on_a_mesh_that_misses_the_band_edges_eV": 1.73}}, {"height_ang": 5.1, "segregation_energy_eV": {"r2SCAN": 0.083}, "r2SCAN": {"neighbours_ang": "3 O at 2.151, 3 O at 2.323, 3 Zn at 2.356", "bader_charge_e": 0.82, "gap_on_a_mesh_that_misses_the_band_edges_eV": 1.7}}, {"height_ang": 10.31, "segregation_energy_eV": {"r2SCAN": 0.083}, "r2SCAN": {"neighbours_ang": "3 O at 2.151, 3 O at 2.324, 3 Zn at 2.356", "bader_charge_e": 0.82, "gap_on_a_mesh_that_misses_the_band_edges_eV": 1.74}}, {"height_ang": -10.55, "role": "the reference", "stands_at_eV": 0.0, "r2SCAN": {"neighbours_ang": "3 O at 2.151, 3 O at 2.323, 3 Zn at 2.356", "bader_charge_e": 0.82, "gap_on_a_mesh_that_misses_the_band_edges_eV": 1.76}}], "clean_fault_r2SCAN": {"energy_mJ_per_m2": 34.0, "expansion_along_the_normal_ang": 0.012, "volume_for_each_site_ang3": 11.82}, "perfect_crystal_r2SCAN": {"space_group": "P6_3mc (186)", "unstrained_cell_to_which_the_indices_refer": {"a_ang": 3.236, "b_ang": 3.236, "c_ang": 5.212, "alpha": 90.0, "beta": 90.0, "gamma": 120.0}, "bulk_modulus_at_fixed_shape_and_sites_GPa": 150, "unstrained_gap_eV": 1.26}, "structures_r2SCAN": {"about": "The atoms are those nearest the guest, in Å from it, with z along the fault's normal.", "cell_ang": [[9.707, -5.604, 0.0], [0.0, 11.208, 0.0], [-1.618, 0.934, 23.465]], "at_a_height_of_-0.2_ang": ["Na 0.000 0.000 0.000", "O -1.084 -0.627 1.678", "O 0.464 -1.574 -1.520", "O -1.131 1.188 -1.521", "Zn 0.573 0.331 2.244", "Zn -1.327 -0.766 -1.842", "O 0.450 2.056 1.149", "O 2.006 -0.639 1.149", "Zn 0.493 2.294 -0.871", "Zn 2.233 -0.721 -0.870", "O 2.030 1.172 -1.423", "Zn -2.781 0.252 1.882", "Zn -1.171 -2.535 1.883", "Zn 0.435 -3.442 -0.803", "Zn -2.764 2.098 -0.804"], "at_the_reference": ["Na 0.000 0.000 0.000", "O 0.000 1.874 1.056", "O -1.623 -0.937 1.056", "O 1.623 -0.937 1.056", "O 1.560 0.901 -1.467", "O 0.000 -1.802 -1.466", "O -1.561 0.901 -1.467", "Zn -1.839 -1.062 -1.021", "Zn -0.001 2.123 -1.021", "Zn 1.839 -1.062 -1.020", "Zn 1.685 0.973 1.794", "Zn 0.000 -1.945 1.794", "Zn -1.685 0.973 1.794"]}, "run_times": ["r²SCAN relaxation of the perfect crystal, in the DFT code (4 atoms): 13 s on 8 vCPUs (AMD EPYC).", "r²SCAN relaxation of a fault, with single points of it and of the perfect crystal, in the DFT code, 2 runs (18 to 38 atoms): 54 to 110 s each on 16 vCPUs (AMD EPYC).", "a search of a guest's sites and forms on the learned potential PET-MAD (216 atoms): 290 s on 16 vCPUs (AMD EPYC).", "r²SCAN runs of the wide cell without a guest, in the DFT code, 2 runs (216 atoms): 66 to 176 s each on 16 vCPUs (AMD EPYC, Intel Xeon).", "r²SCAN relaxation and single point of a guest at one site, in the DFT code, 19 runs (217 atoms): 275 to 2,353 s each on 16 vCPUs (AMD EPYC, Intel Xeon).", "HSE06 single points on r²SCAN's structures, in the DFT code (217 atoms): 2,069 s on 32 vCPUs (AMD EPYC).", "PBEsol search for the perfect crystal's volume, in the DFT code (4 atoms): 4 s on 8 vCPUs (AMD EPYC).", "PBEsol single points on r²SCAN's structures, in the DFT code, 3 runs (217 atoms): 176 to 236 s each on 16 vCPUs (AMD EPYC, Intel Xeon)."]}